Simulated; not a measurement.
{"material": "R-3m Bi(01-12) on C2/c SrSiO₃(10-1)", "family": "metals on semiconductors and insulators", "design": {"substrate": "SrSiO3", "film": "Bi", "fit": 1}, "method": "One abrupt interface between two stoichiometric slabs in vacuum, at 0 K, with the film strained to the substrate. Indices are on the axes of each space group's standard setting. Each crystal was relaxed beforehand in r²SCAN+rVV10 in VASP. The learned potential PET-MAD ranked its faces and endings, and with D3 chose the arrangement, and but for magnetic metals and some other magnets set the film's thinning and inner displacements and each slab's far face, which DFT holds as they are. r²SCAN+rVV10 in our DFT code (PAW, 480 eV, dipole correction) relaxed up to 6 Å on each side of the interface, and the same atoms of each slab alone, for up to three pairs of endings. The values are those of the pair with the highest work of separation less the cost of its two cuts, which is the potential's less what the bare slabs gain in DFT. Band edges are those of the unstrained bulk crystals in HSE06, plus any spin–orbit shift from r²SCAN in VASP, lined up by the atoms' potentials in each slab's middle, and followed to the interface along any field there.", "check_against_measurements": {"summary": "The barriers were compared with published measurements on 249 pairs, whatever face was measured and with a pair's two barriers related by its measured gap, and were 0.45 eV off for electrons and 0.53 for holes (root mean square), with the largest misses on wide gaps. Their differences between two substrates under one metal beat predicting none, though for electrons only narrowly without the gaps of over 5 eV, but those between two metals on one substrate didn't: they were 0.44 eV off against 0.38, though 70% of those measured at 0.2 eV or more had the right sign. The works were compared with those of 62 pairs, mostly from liquid drops on ceramics or glass and then raised by 28% (the median by which the solid metals' calculated surface energies exceed their liquids' measured surface tensions), and were 0.76 J/m² too high on average, most of all on nitrides, SiC and diamond, and their differences were worse than predicting none (1.04 against 0.54 J/m²). The dipole is unchecked. Where two metals' barriers were calculated to differ by 0.65 eV or more, the measured difference was typically a third of that, so a ranking of metals is the calculation's, and may not hold in real contacts. The 25 electron barriers that were calculated at 0.6 eV or less, with 1.5 eV or more for holes, were 0.5 eV too low on average. About a fifth of the library was added after this comparison: most of its magnets, ordered alloys and semimetals, every crystal of over 24 atoms, and those with Pr, Nd or a noble gas. Eleven electron barriers with those metals, seven of them Cr's, were then 0.77 eV off, or 0.43 without Cr on BN, which was 2.2 eV too low. Three more were stopped unfinished.", "properties": {"electron barrier": {"bar": "missed, with an error in a change of substrate of 0.63 eV, against a bar of 0.40 and 1.31 for predicting no change", "least_change_taken_as_resolved": "0.65 eV"}, "hole barrier": {"bar": "missed, with an error in a change of substrate of 0.80 eV, against a bar of 0.40 and 1.71 for predicting no change", "least_change_taken_as_resolved": "0.8 eV"}}, "failed": {"a barrier's change between two metals on one substrate": "an error of 0.44 eV, against a bar of 0.40 and 0.38 for predicting no change", "work of separation": "an error in a change of 1.04 J/m², against a bar of 0.45 and 0.54 for predicting no change"}}, "known_limit": "Against measurements of liquid metals on crystals with a gap, this method's works of separation did worse than predicting no change. They are those of ideal, clean faces, and can be many times the measured ones, above all on diamond, SiC and nitrides.", "warnings": ["So thin a slab of Bi(01-12) tends to pair its four planes into two bilayers, and then lacks the bulk's interior.", "Only those faces of SrSiO₃ that have small cells were tried, so it may have one of lower energy.", "Nothing tests how far the two crystals would react in time, or whether this interface could be grown. Other faces, endings or oxygen contents can give very different values."], "caution": "Some of these results are doubtful; see the notes after them.", "substrate": {"formula": "SrSiO3", "space_group": "C2/c", "lattice_lengths_A": [12.29, 7.119, 10.878], "face": "(10-1)", "cells_in_the_ending": 1, "outer_planes_before_relaxing": "O₂, Sr₂ at 1.0 Å, Si₂O₂ at 1.5 Å, O₄ at 1.7 Å", "on_the_relaxed_bare_face": "each element's outermost atom lies at a depth of 0.0 Å for O, 1.0 Å for Sr and 1.2 Å for Si", "hse06_gap_eV": 6.46, "r2scan_rvv10_gap_without_spin_orbit_coupling_eV": 5.24, "spin_orbit_coupling_included": true, "bare_ionisation_energy_eV": 8.01, "bare_electron_affinity_eV": 1.55}, "film": {"formula": "Bi", "space_group": "R-3m", "lattice_lengths_A": [4.524, 4.524, 12.052], "face": "(01-12)", "cells_in_the_ending": 1, "outer_planes_before_relaxing": "Bi₂, Bi₂ at 3.4 Å", "note": "The lattice lengths are the unstrained crystal's, and the bare levels the strained film's.", "bare_work_function_eV": 3.86}, "fit": "9 cells of Bi(01-12) on 2 of SrSiO₃(10-1), with [2-1-10] along [101], in 186.4 Å² and 312 atoms; the film is strained by −0.9% and −3.5% in the plane and +1.2% along its normal", "values": {"electron_barrier_eV": 2.1, "hole_barrier_eV": 4.36, "work_of_separation_J_per_m2": 0.35, "shortest_distance_across_A": 2.4, "interface_dipole_eV": 0.21}, "standard_errors": {}, "definitions": {"electron_barrier_eV": "The substrate's conduction edge less the Fermi level.", "hole_barrier_eV": "The Fermi level less the substrate's valence edge.", "work_of_separation_J_per_m2": "The energy to part the interface into two relaxed slabs, with the film still strained.", "shortest_distance_across_A": "The shortest distance between an atom of the substrate and one of the film.", "interface_dipole_eV": "How far joining raises the film's levels against the substrate's, from where a common vacuum level puts them."}, "search": ["the learned potential PET-MAD, with D3's dispersion, relaxed 32 placings, and has a work of separation of 0.42 J/m² for this one", "SrSiO₃ ends, before relaxing and in one cell of its face, in O₂, Sr₂ at 1.0 Å, Si₂O₂ at 1.5 Å, O₄ at 1.7 Å", "Bi ends, before relaxing and in one cell of its face, in Bi₂, Bi₂ at 3.4 Å"], "other_endings": [], "bonding": "shortest distance across 2.40 Å (Bi–O, the film's atom first); contacts within 1.17 times their covalent radii and 0.7 Å of both atoms' shortest: Bi–O 1.1 per nm² at 2.40–2.45 Å, Bi–Sr 3.2 per nm² at 3.50–3.92 Å", "structure": {"cell_A": [[0.0, 13.089, 0.0], [-14.239, 0.0, 0.0], [0.0, 0.0, 44.8]], "symbols": "O O Sr Sr Si Si O O O O O O Sr Sr Si Si O O O O O O O O Si Si Sr Sr O O O O Sr Sr Si Si O O O O O O Sr Sr Si Si O O O O O O O O Si Si Sr Sr O O O O Sr Sr Si Si O O O O O O Sr Sr Si Si O O O O O O O O Si Si Sr Sr O O O O Sr Sr Si Si O O O O O O Sr Sr Si Si O O O O O O O O Si Si Sr Sr O O O O Sr Sr Si Si O O O O O O Sr Sr Si Si O O O O O O O O Si Si Sr Sr O O O O Sr Sr Si Si O O O O O O Sr Sr Si Si O O O O O O O O Si Si Sr Sr O O O O Sr Sr Si Si O O O O O O Sr Sr Si Si O O O O O O O O Si Si Sr Sr O O O O Sr Sr Si Si O O O O O O Sr Sr Si Si O O O O O O O O Si Si Sr Sr O O Bi Bi Bi Bi Bi Bi Bi Bi Bi Bi Bi Bi Bi Bi Bi Bi Bi Bi Bi Bi Bi Bi Bi Bi Bi Bi Bi Bi Bi Bi Bi Bi Bi Bi Bi Bi Bi Bi Bi Bi Bi Bi Bi Bi Bi Bi Bi Bi Bi Bi Bi Bi Bi Bi Bi Bi Bi Bi Bi Bi Bi Bi Bi Bi Bi Bi Bi Bi Bi Bi Bi Bi", "substrate_atoms": 240, "positions_from_the_learned_potential_A": [[-4.47, 4.01, 6.79], [-6.22, 10.55, 6.79], [-5.15, 8.63, 7.78], [-5.52, 2.08, 7.78], [-3.92, 4.84, 8.0], [-6.76, 11.38, 8.0], [-1.3, 11.33, 8.23], [-2.26, 4.78, 8.23], [-0.51, 2.72, 8.47], [-3.04, 9.27, 8.46], [-4.27, 6.38, 8.34], [-6.4, 12.92, 8.33], [-1.67, 0.61, 9.35], [-1.9, 7.15, 9.35], [-2.3, 10.46, 9.21], [-1.25, 3.92, 9.21], [-6.16, 10.53, 9.36], [-4.52, 3.99, 9.36], [-6.48, 8.01, 9.96], [-4.19, 1.47, 9.96], [-3.07, 11.57, 10.08], [-0.49, 5.03, 10.08], [-2.22, 3.1, 10.32], [-1.34, 9.64, 10.32], [-6.82, 9.5, 10.47], [-3.86, 2.95, 10.47], [-5.46, 5.89, 10.78], [-5.22, 12.43, 10.78], [-0.64, 0.15, 11.44], [-2.92, 6.7, 11.44], [-6.45, 10.09, 11.9], [-4.23, 3.55, 11.9], [-1.72, 4.48, 12.49], [-1.84, 11.02, 12.49], [-0.3, 0.88, 12.81], [-3.26, 7.42, 12.81], [-4.91, 7.3, 13.0], [-5.77, 0.75, 13.0], [-4.02, 11.91, 13.15], [-6.66, 5.36, 13.15], [-0.68, 2.38, 13.19], [-2.88, 8.92, 13.19], [-5.34, 9.74, 14.03], [-5.34, 3.2, 14.03], [-5.93, 6.47, 14.03], [-4.75, 13.02, 14.03], [-2.62, 6.47, 14.03], [-0.94, 13.02, 14.03], [-2.88, 4.02, 14.87], [-0.68, 10.56, 14.87], [-6.66, 7.58, 14.91], [-4.02, 1.03, 14.91], [-5.77, 12.19, 15.07], [-4.91, 5.64, 15.07], [-3.26, 5.52, 15.25], [-0.3, 12.07, 15.25], [-1.84, 1.92, 15.58], [-1.72, 8.46, 15.58], [-4.22, 9.34, 16.19], [-6.46, 2.79, 16.19], [-2.9, 6.25, 16.63], [-0.66, 12.8, 16.63], [-5.28, 0.58, 17.24], [-5.4, 7.13, 17.24], [-3.86, 10.07, 17.57], [-6.82, 3.52, 17.57], [-1.35, 3.4, 17.75], [-2.21, 9.95, 17.75], [-0.46, 8.01, 17.91], [-3.1, 1.47, 17.91], [-4.24, 11.57, 17.94], [-6.44, 5.03, 17.94], [-1.78, 5.85, 18.78], [-1.78, 12.39, 18.78], [-2.37, 2.57, 18.78], [-1.19, 9.12, 18.78], [-6.18, 2.57, 18.78], [-4.5, 9.12, 18.78], [-6.44, 0.12, 19.62], [-4.24, 6.67, 19.62], [-3.1, 3.68, 19.66], [-0.46, 10.23, 19.66], [-2.21, 8.29, 19.82], [-1.35, 1.75, 19.82], [-6.82, 1.62, 20.0], [-3.86, 8.17, 20.0], [-5.4, 11.12, 20.31], [-5.29, 4.58, 20.31], [-0.68, 5.48, 20.95], [-2.87, 12.02, 20.95], [-6.48, 2.34, 21.39], [-4.2, 8.89, 21.39], [-1.65, 9.71, 22.0], [-1.91, 3.17, 21.99], [-0.3, 6.1, 22.37], [-3.25, 12.64, 22.36], [-4.9, 12.48, 22.52], [-5.76, 5.94, 22.52], [-4.04, 4.01, 22.77], [-6.63, 10.55, 22.77], [-0.63, 7.59, 22.88], [-2.93, 1.04, 22.87], [-5.45, 1.89, 23.47], [-5.24, 8.41, 23.47], [-5.87, 11.68, 23.62], [-4.8, 5.13, 23.63], [-2.59, 11.63, 23.5], [-0.97, 5.08, 23.5], [-2.87, 9.2, 24.42], [-0.69, 2.65, 24.42], [-6.6, 12.87, 24.37], [-4.06, 6.31, 24.39], [-5.83, 4.28, 24.61], [-4.86, 10.84, 24.63], [-3.22, 10.72, 24.76], [-0.34, 4.17, 24.76], [-1.96, 7.04, 25.06], [-1.61, 0.49, 25.04], [-2.64, 11.49, 26.03], [-0.92, 4.94, 26.03], [-11.59, 4.01, 6.79], [-13.34, 10.55, 6.79], [-12.27, 8.63, 7.78], [-12.64, 2.08, 7.78], [-11.04, 4.84, 8.0], [-13.88, 11.38, 8.0], [-8.42, 11.33, 8.23], [-9.38, 4.78, 8.23], [-7.63, 2.72, 8.47], [-10.16, 9.27, 8.46], [-11.39, 6.38, 8.34], [-13.52, 12.92, 8.33], [-8.79, 0.61, 9.35], [-9.02, 7.15, 9.35], [-9.42, 10.46, 9.21], [-8.37, 3.92, 9.21], [-13.28, 10.53, 9.36], [-11.64, 3.99, 9.36], [-13.6, 8.01, 9.96], [-11.31, 1.47, 9.96], [-10.19, 11.57, 10.08], [-7.61, 5.03, 10.08], [-9.34, 3.1, 10.32], [-8.46, 9.64, 10.32], [-13.93, 9.5, 10.47], [-10.98, 2.95, 10.47], [-12.58, 5.89, 10.78], [-12.34, 12.43, 10.78], [-7.76, 0.15, 11.44], [-10.04, 6.7, 11.44], [-13.57, 10.09, 11.9], [-11.34, 3.55, 11.9], [-8.84, 4.48, 12.49], [-8.96, 11.02, 12.49], [-7.42, 0.88, 12.81], [-10.38, 7.42, 12.81], [-12.03, 7.3, 13.0], [-12.89, 0.75, 13.0], [-11.14, 11.91, 13.15], [-13.78, 5.36, 13.15], [-7.8, 2.38, 13.19], [-10.0, 8.92, 13.19], [-12.46, 9.74, 14.03], [-12.46, 3.2, 14.03], [-13.05, 6.47, 14.03], [-11.87, 13.02, 14.03], [-9.74, 6.47, 14.03], [-8.06, 13.02, 14.03], [-10.0, 4.02, 14.87], [-7.8, 10.56, 14.87], [-13.78, 7.58, 14.91], [-11.14, 1.03, 14.91], [-12.89, 12.19, 15.07], [-12.03, 5.64, 15.07], [-10.38, 5.52, 15.25], [-7.42, 12.07, 15.25], [-8.96, 1.92, 15.58], [-8.84, 8.46, 15.58], [-11.34, 9.34, 16.19], [-13.58, 2.79, 16.19], [-10.02, 6.25, 16.63], [-7.78, 12.8, 16.63], [-12.4, 0.58, 17.24], [-12.52, 7.13, 17.24], [-10.98, 10.07, 17.57], [-13.94, 3.52, 17.57], [-8.47, 3.4, 17.75], [-9.33, 9.95, 17.75], [-7.58, 8.01, 17.91], [-10.22, 1.47, 17.91], [-11.36, 11.57, 17.94], [-13.56, 5.03, 17.94], [-8.9, 5.85, 18.78], [-8.9, 12.39, 18.78], [-9.49, 2.57, 18.78], [-8.31, 9.12, 18.78], [-13.3, 2.57, 18.78], [-11.62, 9.12, 18.78], [-13.56, 0.12, 19.62], [-11.36, 6.67, 19.62], [-10.22, 3.68, 19.66], [-7.58, 10.23, 19.66], [-9.33, 8.29, 19.82], [-8.47, 1.75, 19.82], [-13.94, 1.62, 20.0], [-10.98, 8.17, 20.0], [-12.51, 11.13, 20.31], [-12.4, 4.58, 20.31], [-7.76, 5.5, 20.92], [-10.04, 12.04, 20.92], [-13.6, 2.34, 21.39], [-11.32, 8.88, 21.39], [-8.77, 9.7, 22.0], [-9.03, 3.16, 22.0], [-7.41, 6.1, 22.34], [-10.4, 12.64, 22.34], [-12.04, 12.48, 22.52], [-12.9, 5.93, 22.53], [-11.17, 4.01, 22.77], [-13.76, 10.55, 22.79], [-7.73, 7.59, 22.86], [-10.07, 1.04, 22.86], [-12.56, 1.87, 23.47], [-12.34, 8.43, 23.49], [-13.0, 11.67, 23.64], [-11.92, 5.13, 23.63], [-9.71, 11.62, 23.45], [-8.09, 5.07, 23.45], [-9.98, 9.2, 24.38], [-7.83, 2.66, 24.4], [-13.74, 12.86, 24.39], [-11.19, 6.32, 24.38], [-12.94, 4.29, 24.64], [-11.96, 10.83, 24.62], [-10.31, 10.73, 24.75], [-7.49, 4.19, 24.75], [-9.08, 7.02, 25.03], [-8.72, 0.46, 25.02], [-9.71, 11.48, 26.0], [-8.05, 4.97, 26.0], [-12.13, 6.9, 38.01], [-0.59, 9.08, 37.75], [-0.37, 9.07, 34.69], [-12.5, 6.89, 34.87], [-12.25, 11.22, 31.35], [-0.68, 9.09, 31.16], [-0.41, 9.12, 28.08], [-12.55, 6.91, 28.06], [-7.39, 6.9, 38.01], [-10.08, 9.08, 37.75], [-9.87, 9.07, 34.69], [-7.76, 6.89, 34.87], [-7.47, 11.27, 31.36], [-10.14, 9.03, 31.24], [-9.82, 9.09, 28.2], [-7.76, 6.85, 28.47], [-2.64, 6.9, 38.01], [-5.34, 9.08, 37.75], [-5.12, 9.07, 34.69], [-3.01, 6.89, 34.87], [-2.76, 11.25, 31.56], [-5.36, 9.11, 31.11], [-5.14, 9.06, 28.03], [-3.09, 6.86, 28.42], [-12.13, 11.26, 38.01], [-0.59, 0.35, 37.75], [-0.37, 0.34, 34.69], [-12.5, 11.25, 34.87], [-12.3, 2.56, 31.25], [-0.67, 0.32, 31.32], [-0.33, 0.3, 28.29], [-12.48, 11.23, 28.29], [-7.39, 11.26, 38.01], [-10.08, 0.35, 37.75], [-9.87, 0.34, 34.69], [-7.76, 11.25, 34.87], [-7.47, 2.5, 31.38], [-10.19, 0.37, 31.37], [-9.91, 0.32, 28.36], [-7.79, 11.28, 28.33], [-2.64, 11.26, 38.01], [-5.34, 0.35, 37.75], [-5.12, 0.34, 34.69], [-3.01, 11.25, 34.87], [-2.76, 2.53, 31.34], [-5.35, 0.32, 31.04], [-5.11, 0.37, 27.97], [-3.06, 11.26, 28.32], [-12.13, 2.53, 38.01], [-0.59, 4.71, 37.75], [-0.37, 4.7, 34.69], [-12.5, 2.52, 34.87], [-12.3, 6.88, 31.12], [-0.68, 4.71, 31.48], [-0.4, 4.73, 28.29], [-12.54, 2.54, 28.18], [-7.39, 2.53, 38.01], [-10.08, 4.71, 37.75], [-9.87, 4.7, 34.69], [-7.76, 2.52, 34.87], [-7.45, 6.91, 31.48], [-10.18, 4.72, 31.24], [-9.85, 4.7, 28.21], [-7.8, 2.53, 28.36], [-2.64, 2.53, 38.01], [-5.34, 4.71, 37.75], [-5.12, 4.7, 34.69], [-3.01, 2.52, 34.87], [-2.76, 6.9, 31.45], [-5.39, 4.7, 31.18], [-5.16, 4.7, 28.11], [-3.02, 2.57, 28.26]], "relaxed_positions_A": [[-4.47, 4.01, 6.79], [-6.22, 10.55, 6.79], [-5.15, 8.63, 7.78], [-5.52, 2.08, 7.78], [-3.92, 4.84, 8.0], [-6.76, 11.38, 8.0], [-1.3, 11.33, 8.23], [-2.26, 4.78, 8.23], [-0.51, 2.72, 8.47], [-3.04, 9.27, 8.46], [-4.27, 6.38, 8.34], [-6.4, 12.92, 8.33], [-1.67, 0.61, 9.35], [-1.9, 7.15, 9.35], [-2.3, 10.46, 9.21], [-1.25, 3.92, 9.21], [-6.16, 10.53, 9.36], [-4.52, 3.99, 9.36], [-6.48, 8.01, 9.96], [-4.19, 1.47, 9.96], [-3.07, 11.57, 10.08], [-0.49, 5.03, 10.08], [-2.22, 3.1, 10.32], [-1.34, 9.64, 10.32], [-6.82, 9.5, 10.47], [-3.86, 2.95, 10.47], [-5.46, 5.89, 10.78], [-5.22, 12.43, 10.78], [-0.64, 0.15, 11.44], [-2.92, 6.7, 11.44], [-6.45, 10.09, 11.9], [-4.23, 3.55, 11.9], [-1.72, 4.48, 12.49], [-1.84, 11.02, 12.49], [-0.3, 0.88, 12.81], [-3.26, 7.42, 12.81], [-4.91, 7.3, 13.0], [-5.77, 0.75, 13.0], [-4.02, 11.91, 13.15], [-6.66, 5.36, 13.15], [-0.68, 2.38, 13.19], [-2.88, 8.92, 13.19], [-5.34, 9.74, 14.03], [-5.34, 3.2, 14.03], [-5.93, 6.47, 14.03], [-4.75, 13.02, 14.03], [-2.62, 6.47, 14.03], [-0.94, 13.02, 14.03], [-2.88, 4.02, 14.87], [-0.68, 10.56, 14.87], [-6.66, 7.58, 14.91], [-4.02, 1.03, 14.91], [-5.77, 12.19, 15.07], [-4.91, 5.64, 15.07], [-3.26, 5.52, 15.25], [-0.3, 12.07, 15.25], [-1.84, 1.92, 15.58], [-1.72, 8.46, 15.58], [-4.22, 9.34, 16.19], [-6.46, 2.79, 16.19], [-2.9, 6.25, 16.63], [-0.66, 12.8, 16.63], [-5.28, 0.58, 17.24], [-5.4, 7.13, 17.24], [-3.86, 10.07, 17.57], [-6.82, 3.52, 17.57], [-1.35, 3.4, 17.75], [-2.21, 9.95, 17.75], [-0.46, 8.01, 17.91], [-3.1, 1.47, 17.91], [-4.24, 11.57, 17.94], [-6.44, 5.03, 17.94], [-1.78, 5.85, 18.78], [-1.78, 12.39, 18.78], [-2.37, 2.57, 18.78], [-1.19, 9.12, 18.78], [-6.18, 2.57, 18.78], [-4.5, 9.12, 18.78], [-6.44, 0.12, 19.62], [-4.24, 6.67, 19.62], [-3.1, 3.68, 19.66], [-0.46, 10.23, 19.66], [-2.21, 8.29, 19.82], [-1.35, 1.75, 19.82], [-6.82, 1.62, 20.0], [-3.86, 8.17, 20.0], [-5.4, 11.12, 20.34], [-5.28, 4.58, 20.33], [-0.65, 5.51, 20.9], [-2.86, 12.03, 20.94], [-6.47, 2.35, 21.38], [-4.21, 8.9, 21.38], [-1.66, 9.74, 22.01], [-1.89, 3.18, 22.0], [-0.3, 6.14, 22.32], [-3.25, 12.67, 22.34], [-4.89, 12.5, 22.49], [-5.76, 5.98, 22.49], [-4.04, 4.05, 22.7], [-6.62, 10.58, 22.73], [-0.64, 7.62, 22.83], [-2.93, 1.08, 22.83], [-5.43, 1.92, 23.49], [-5.24, 8.44, 23.48], [-5.88, 11.71, 23.59], [-4.78, 5.16, 23.57], [-2.59, 11.68, 23.5], [-0.97, 5.11, 23.44], [-2.88, 9.24, 24.38], [-0.7, 2.69, 24.37], [-6.63, 12.9, 24.31], [-4.02, 6.35, 24.32], [-5.8, 4.31, 24.55], [-4.86, 10.88, 24.6], [-3.22, 10.75, 24.76], [-0.35, 4.21, 24.72], [-1.94, 7.08, 25.07], [-1.62, 0.53, 25.06], [-2.64, 11.49, 26.04], [-0.94, 4.99, 25.97], [-11.59, 4.01, 6.79], [-13.34, 10.55, 6.79], [-12.27, 8.63, 7.78], [-12.64, 2.08, 7.78], [-11.04, 4.84, 8.0], [-13.88, 11.38, 8.0], [-8.42, 11.33, 8.23], [-9.38, 4.78, 8.23], [-7.63, 2.72, 8.47], [-10.16, 9.27, 8.46], [-11.39, 6.38, 8.34], [-13.52, 12.92, 8.33], [-8.79, 0.61, 9.35], [-9.02, 7.15, 9.35], [-9.42, 10.46, 9.21], [-8.37, 3.92, 9.21], [-13.28, 10.53, 9.36], [-11.64, 3.99, 9.36], [-13.6, 8.01, 9.96], [-11.31, 1.47, 9.96], [-10.19, 11.57, 10.08], [-7.61, 5.03, 10.08], [-9.34, 3.1, 10.32], [-8.46, 9.64, 10.32], [-13.93, 9.5, 10.47], [-10.98, 2.95, 10.47], [-12.58, 5.89, 10.78], [-12.34, 12.43, 10.78], [-7.76, 0.15, 11.44], [-10.04, 6.7, 11.44], [-13.57, 10.09, 11.9], [-11.34, 3.55, 11.9], [-8.84, 4.48, 12.49], [-8.96, 11.02, 12.49], [-7.42, 0.88, 12.81], [-10.38, 7.42, 12.81], [-12.03, 7.3, 13.0], [-12.89, 0.75, 13.0], [-11.14, 11.91, 13.15], [-13.78, 5.36, 13.15], [-7.8, 2.38, 13.19], [-10.0, 8.92, 13.19], [-12.46, 9.74, 14.03], [-12.46, 3.2, 14.03], [-13.05, 6.47, 14.03], [-11.87, 13.02, 14.03], [-9.74, 6.47, 14.03], [-8.06, 13.02, 14.03], [-10.0, 4.02, 14.87], [-7.8, 10.56, 14.87], [-13.78, 7.58, 14.91], [-11.14, 1.03, 14.91], [-12.89, 12.19, 15.07], [-12.03, 5.64, 15.07], [-10.38, 5.52, 15.25], [-7.42, 12.07, 15.25], [-8.96, 1.92, 15.58], [-8.84, 8.46, 15.58], [-11.34, 9.34, 16.19], [-13.58, 2.79, 16.19], [-10.02, 6.25, 16.63], [-7.78, 12.8, 16.63], [-12.4, 0.58, 17.24], [-12.52, 7.13, 17.24], [-10.98, 10.07, 17.57], [-13.94, 3.52, 17.57], [-8.47, 3.4, 17.75], [-9.33, 9.95, 17.75], [-7.58, 8.01, 17.91], [-10.22, 1.47, 17.91], [-11.36, 11.57, 17.94], [-13.56, 5.03, 17.94], [-8.9, 5.85, 18.78], [-8.9, 12.39, 18.78], [-9.49, 2.57, 18.78], [-8.31, 9.12, 18.78], [-13.3, 2.57, 18.78], [-11.62, 9.12, 18.78], [-13.56, 0.12, 19.62], [-11.36, 6.67, 19.62], [-10.22, 3.68, 19.66], [-7.58, 10.23, 19.66], [-9.33, 8.29, 19.82], [-8.47, 1.75, 19.82], [-13.94, 1.62, 20.0], [-10.98, 8.17, 20.0], [-12.52, 11.12, 20.34], [-12.4, 4.58, 20.33], [-7.77, 5.51, 20.9], [-10.04, 12.06, 20.89], [-13.59, 2.36, 21.38], [-11.33, 8.9, 21.38], [-8.79, 9.72, 22.01], [-9.01, 3.18, 22.01], [-7.41, 6.13, 22.32], [-10.39, 12.68, 22.31], [-12.03, 12.53, 22.49], [-12.89, 5.98, 22.5], [-11.17, 4.04, 22.72], [-13.74, 10.58, 22.73], [-7.74, 7.62, 22.83], [-10.05, 1.08, 22.82], [-12.56, 1.9, 23.48], [-12.36, 8.46, 23.49], [-13.0, 11.71, 23.59], [-11.91, 5.16, 23.59], [-9.71, 11.66, 23.43], [-8.07, 5.1, 23.43], [-10.0, 9.23, 24.33], [-7.82, 2.7, 24.41], [-13.77, 12.9, 24.31], [-11.16, 6.34, 24.34], [-12.94, 4.32, 24.58], [-11.97, 10.88, 24.59], [-10.31, 10.76, 24.73], [-7.46, 4.23, 24.75], [-9.07, 7.06, 25.04], [-8.72, 0.49, 25.03], [-9.7, 11.49, 25.98], [-7.98, 5.04, 26.0], [-12.17, 6.87, 38.05], [-0.63, 9.05, 37.79], [-0.41, 9.04, 34.73], [-12.54, 6.86, 34.91], [-12.24, 11.2, 31.54], [-0.7, 9.08, 31.23], [-0.35, 9.07, 28.04], [-12.6, 6.85, 28.48], [-7.43, 6.87, 38.05], [-10.12, 9.05, 37.79], [-9.91, 9.04, 34.73], [-7.8, 6.86, 34.91], [-7.48, 11.24, 31.53], [-10.15, 9.02, 31.28], [-9.83, 9.04, 28.17], [-7.81, 6.83, 28.61], [-2.68, 6.87, 38.05], [-5.38, 9.05, 37.79], [-5.16, 9.04, 34.73], [-3.05, 6.86, 34.91], [-2.79, 11.22, 31.65], [-5.4, 9.07, 31.18], [-5.14, 9.05, 28.04], [-3.11, 6.86, 28.53], [-12.17, 11.23, 38.05], [-0.63, 0.32, 37.79], [-0.41, 0.31, 34.73], [-12.54, 11.22, 34.91], [-12.26, 2.52, 31.63], [-0.7, 0.3, 31.36], [-0.29, 0.3, 28.29], [-12.49, 11.2, 28.45], [-7.43, 11.23, 38.05], [-10.12, 0.32, 37.79], [-9.91, 0.31, 34.73], [-7.8, 11.22, 34.91], [-7.46, 2.5, 31.58], [-10.19, 0.35, 31.41], [-9.93, 0.35, 28.33], [-7.85, 11.26, 28.49], [-2.68, 11.23, 38.05], [-5.38, 0.32, 37.79], [-5.16, 0.31, 34.73], [-3.05, 11.22, 34.91], [-2.77, 2.5, 31.57], [-5.4, 0.32, 31.14], [-5.12, 0.32, 28.01], [-3.05, 11.23, 28.39], [-12.17, 2.51, 38.05], [-0.63, 4.69, 37.79], [-0.41, 4.68, 34.73], [-12.54, 2.49, 34.91], [-12.26, 6.88, 31.57], [-0.69, 4.68, 31.47], [-0.45, 4.69, 28.35], [-12.57, 2.56, 28.53], [-7.43, 2.51, 38.05], [-10.12, 4.69, 37.79], [-9.91, 4.68, 34.73], [-7.8, 2.49, 34.91], [-7.45, 6.87, 31.65], [-10.18, 4.69, 31.27], [-9.86, 4.68, 28.18], [-7.83, 2.51, 28.52], [-2.68, 2.51, 38.05], [-5.38, 4.69, 37.79], [-5.16, 4.68, 34.73], [-3.05, 2.49, 34.91], [-2.76, 6.89, 31.61], [-5.39, 4.69, 31.21], [-5.15, 4.69, 28.09], [-3.09, 2.52, 28.43]], "largest_force_eV_per_A": 0.052}, "notes_on_the_results": {"warnings": ["Bi has few states at its Fermi level, which its faces, strain or doping can therefore move, and it's calculated without spin–orbit coupling."]}, "run_times": ["structure search with the learned potential PET-MAD and D3 (312 atoms): 749 s on 16 vCPUs (AMD EPYC).", "r²SCAN+rVV10 potentials and edges of a bulk crystal in our DFT code (30 atoms): 16 s on 16 vCPUs (AMD EPYC).", "HSE06 band edges of a bulk crystal in our DFT code (30 atoms): 9 s on 60 vCPUs (AMD EPYC).", "r²SCAN+rVV10 relaxation of a slab in our DFT code (312 atoms): 1,182 s on 60 vCPUs (Intel Xeon).", "r²SCAN+rVV10 single point of a slab in our DFT code (312 atoms): 389 s on 60 vCPUs (AMD EPYC).", "r²SCAN+rVV10 relaxation of a slab in our DFT code, 2 runs (72 to 240 atoms): 147 to 378 s each on 16 vCPUs (Intel Xeon).", "r²SCAN+rVV10 single point of a slab in our DFT code, 2 runs (72 to 240 atoms): 82 to 891 s each on 16 vCPUs (Intel Xeon)."]}